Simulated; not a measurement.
{"material": "Fm-3m SrS(100) on Pbca PdS₂(001)", "family": "junctions of semiconductors and insulators", "design": {"substrate": "PdS2", "film": "SrS", "fit": 1}, "method": "One abrupt interface between two stoichiometric slabs in vacuum, at 0 K, with the film strained to the substrate. Indices are on the axes of each space group's standard setting. Each crystal was relaxed beforehand in r²SCAN+rVV10 in VASP. The learned potential PET-MAD ranked its faces and endings, and with D3 chose the arrangement, and but for magnetic metals and some other magnets set the film's thinning and inner displacements and each slab's far face, which DFT holds as they are. r²SCAN+rVV10 in our DFT code (PAW, 480 eV, dipole correction) relaxed up to 6 Å on each side of the interface, and the same atoms of each slab alone, for up to three pairs of endings. The values are those of the pair with the highest work of separation less the cost of its two cuts, which is the potential's less what the bare slabs gain in DFT. Band edges are those of the unstrained bulk crystals in HSE06, plus any spin–orbit shift from r²SCAN in VASP, lined up by the atoms' potentials in each slab's middle, and followed to the interface along any field there.", "check_against_measurements": {"summary": "The valence offsets were compared with published measurements on 103 pairs, whatever face was measured, and the conduction offsets on 40, many of them derived from measured gaps. They were 0.91 and 0.93 eV off (root mean square). Half of the valence offsets were within 0.38 eV, but 19 missed by over 1 eV, and the worst by 3.9 eV. Sorted afterwards, those with a face that is said to be made neutral by a partly filled plane, or with a warning of a field, did no better than predicting no change, and those with a gap of over 6 eV were about 1.2 eV off. The work and the dipole are unchecked. About a fifth of the library was added after this comparison: most of its magnets, ordered alloys and semimetals, every crystal of over 24 atoms, and those with Pr, Nd or a noble gas.", "properties": {"valence offset": {"bar": "missed, with a mean error in a change of 0.92 eV, against a bar of 0.35 and 1.76 for predicting no change", "least_change_taken_as_resolved": "0.95 eV"}, "conduction offset": {"bar": "missed, with a mean error in a change of 0.70 eV, against a bar of 0.35 and 1.42 for predicting no change", "least_change_taken_as_resolved": "0.95 eV"}}}, "known_limit": "Our DFT code often warns that a k-mesh, which is shifted off Γ, lacks the crystal's symmetry. For 107 bulk crystals with that warning, the HSE06 gaps were within 0.1 eV of VASP's. Its effect on the slabs is untested.", "warnings": ["Nothing tests how far the two crystals would react in time, or whether this interface could be grown. Other faces, endings or oxygen contents can give very different values."], "substrate": {"formula": "PdS2", "space_group": "Pbca", "lattice_lengths_A": [5.48, 5.559, 7.543], "face": "(001)", "cells_in_the_ending": 1, "outer_planes_before_relaxing": "S₂, Pd₂ at 0.6 Å, S₂ at 1.2 Å", "on_the_relaxed_bare_face": "each element's outermost atom lies at a depth of 0.0 Å for S and 0.7 Å for Pd", "hse06_gap_eV": 0.91, "r2scan_rvv10_gap_without_spin_orbit_coupling_eV": 0.12, "spin_orbit_coupling_included": true, "bare_ionisation_energy_eV": 5.36, "bare_electron_affinity_eV": 4.45}, "film": {"formula": "SrS", "space_group": "Fm-3m", "lattice_lengths_A": [6.025, 6.025, 6.025], "face": "(100)", "cells_in_the_ending": 1, "outer_planes_before_relaxing": "SrS, SrS at 3.0 Å", "on_the_relaxed_bare_face": "each element's outermost atom lies at a depth of 0.0 Å for S and 0.1 Å for Sr", "note": "The lattice lengths are the unstrained crystal's, and the bare levels the strained film's.", "hse06_gap_eV": 3.42, "r2scan_rvv10_gap_without_spin_orbit_coupling_eV": 2.86, "spin_orbit_coupling_included": true, "bare_ionisation_energy_eV": 5.27, "bare_electron_affinity_eV": 1.85}, "fit": "8 cells of SrS(100) on 5 of PdS₂(001), with [010] along [2-10], in 152.3 Å² and 276 atoms; the film is strained by +3.1% and +1.7% in the plane and −0.6% along its normal", "values": {"valence_offset_eV": -0.33, "conduction_offset_eV": 2.18, "work_of_separation_J_per_m2": 0.37, "shortest_distance_across_A": 3.12, "interface_dipole_eV": -0.42, "alignment": "straddling (type I), with the lower conduction edge in PdS₂ and the higher valence edge in PdS₂"}, "standard_errors": {}, "definitions": {"valence_offset_eV": "The film's valence edge less the substrate's.", "conduction_offset_eV": "The film's conduction edge less the substrate's.", "work_of_separation_J_per_m2": "The energy to part the interface into two relaxed slabs, with the film still strained.", "shortest_distance_across_A": "The shortest distance between an atom of the substrate and one of the film.", "interface_dipole_eV": "How far joining raises the film's levels against the substrate's, from where a common vacuum level puts them."}, "search": ["the learned potential PET-MAD, with D3's dispersion, relaxed 32 placings, and has a work of separation of 0.45 J/m² for this one", "PdS₂ ends, before relaxing and in one cell of its face, in S₂, Pd₂ at 0.6 Å, S₂ at 1.2 Å", "SrS ends, before relaxing and in one cell of its face, in SrS, SrS at 3.0 Å"], "other_endings": [], "bonding": "shortest distance across 3.12 Å (S–S, the film's atom first); contacts within 1.17 times their covalent radii and 0.7 Å of both atoms' shortest: Sr–S 3.9 per nm² at 3.16–3.42 Å, Sr–Pd 2.6 per nm² at 3.72–3.87 Å", "structure": {"cell_A": [[-10.96, 5.559, 0.0], [-5.48, -11.118, 0.0], [0.0, 0.0, 51.2]], "symbols": "S S Pd Pd S S S S Pd Pd S S S S Pd Pd S S S S Pd Pd S S S S Pd Pd S S S S Pd Pd S S S S Pd Pd S S S S Pd Pd S S S S Pd Pd S S S S Pd Pd S S S S Pd Pd S S S S Pd Pd S S S S Pd Pd S S S S Pd Pd S S S S Pd Pd S S S S Pd Pd S S S S Pd Pd S S S S Pd Pd S S S S Pd Pd S S S S Pd Pd S S S S Pd Pd S S S S Pd Pd S S S S Pd Pd S S S S Pd Pd S S S S Pd Pd S S S S Pd Pd S S S S Pd Pd S S S S Pd Pd S S S S Pd Pd S S S S Pd Pd S S Sr S Sr S Sr S Sr S Sr S Sr S Sr S Sr S Sr S Sr S Sr S Sr S Sr S Sr S Sr S Sr S Sr S Sr S Sr S Sr S Sr S Sr S Sr S Sr S Sr S Sr S Sr S Sr S Sr S Sr S Sr S Sr S Sr S Sr S Sr S Sr S Sr S Sr S Sr S Sr S Sr S Sr S Sr S Sr S Sr S Sr S Sr S Sr S", "substrate_atoms": 180, "positions_from_the_learned_potential_A": [[-6.05, -0.63, 6.61], [-7.65, -3.41, 6.61], [-8.21, -5.57, 7.25], [-10.97, -2.79, 7.26], [-10.38, -4.96, 7.84], [-8.8, -2.18, 7.84], [-7.64, -4.94, 10.35], [-6.06, -2.17, 10.35], [-10.96, -5.56, 10.96], [-8.22, -2.78, 10.96], [-8.79, -0.61, 11.57], [-10.39, -3.39, 11.57], [-6.05, -0.61, 14.11], [-7.65, -3.39, 14.11], [-8.22, -5.56, 14.73], [-10.96, -2.78, 14.73], [-10.39, -4.95, 15.34], [-8.79, -2.17, 15.34], [-7.65, -4.95, 17.88], [-6.05, -2.17, 17.88], [-10.96, -5.56, 18.5], [-8.22, -2.78, 18.5], [-8.79, -0.61, 19.11], [-10.39, -3.39, 19.11], [-6.05, -0.61, 21.65], [-7.65, -3.39, 21.65], [-8.22, -5.56, 22.26], [-10.96, -2.78, 22.26], [-10.38, -4.95, 22.88], [-8.8, -2.16, 22.88], [-7.64, -4.93, 25.42], [-6.05, -2.15, 25.37], [-10.94, -5.5, 26.08], [-8.23, -2.75, 25.96], [-8.81, -0.59, 26.55], [-10.41, -3.29, 26.61], [-11.53, -6.19, 6.61], [-7.65, 2.15, 6.61], [-8.21, -0.02, 7.25], [-10.97, 2.76, 7.26], [-10.38, 0.6, 7.84], [-8.8, 3.38, 7.84], [-7.64, 0.61, 10.35], [-11.54, -7.73, 10.35], [-10.96, 0.0, 10.96], [-8.22, 2.78, 10.96], [-14.27, -6.17, 11.57], [-10.39, 2.17, 11.57], [-11.53, -6.17, 14.11], [-7.65, 2.17, 14.11], [-8.22, 0.0, 14.73], [-10.96, 2.78, 14.73], [-10.39, 0.61, 15.34], [-8.79, 3.39, 15.34], [-7.65, 0.61, 17.88], [-11.53, -7.73, 17.88], [-10.96, 0.0, 18.5], [-8.22, 2.78, 18.5], [-14.27, -6.17, 19.11], [-10.39, 2.17, 19.11], [-11.53, -6.17, 21.65], [-7.65, 2.17, 21.65], [-8.22, -0.0, 22.26], [-10.96, 2.78, 22.26], [-10.38, 0.62, 22.87], [-8.8, 3.39, 22.88], [-7.64, 0.65, 25.35], [-11.51, -7.67, 25.45], [-10.97, 0.04, 25.95], [-8.22, 2.82, 25.94], [-14.27, -6.17, 26.58], [-10.38, 2.21, 26.58], [-0.57, -0.63, 6.61], [-2.17, -3.41, 6.61], [-13.69, -0.02, 7.25], [-5.49, -2.79, 7.26], [-4.9, -4.96, 7.84], [-3.32, -2.18, 7.84], [-13.12, 0.61, 10.35], [-11.54, 3.39, 10.35], [-5.48, -5.56, 10.96], [-2.74, -2.78, 10.96], [-3.31, -0.61, 11.57], [-4.91, -3.39, 11.57], [-0.57, -0.61, 14.11], [-2.17, -3.39, 14.11], [-2.74, -5.56, 14.73], [-5.48, -2.78, 14.73], [-4.91, -4.95, 15.34], [-3.31, -2.17, 15.34], [-13.13, 0.61, 17.88], [-11.53, 3.39, 17.88], [-5.48, -5.56, 18.5], [-2.74, -2.78, 18.5], [-3.31, -0.61, 19.11], [-4.91, -3.39, 19.11], [-0.57, -0.61, 21.65], [-2.17, -3.39, 21.65], [-2.74, -5.56, 22.26], [-5.48, -2.78, 22.26], [-4.9, -4.94, 22.88], [-3.32, -2.16, 22.88], [-13.13, 0.65, 25.36], [-11.54, 3.45, 25.37], [-5.46, -5.53, 26.03], [-2.75, -2.74, 25.95], [-3.35, -0.58, 26.61], [-4.89, -3.38, 26.59], [-6.05, -6.19, 6.61], [-7.65, -8.97, 6.61], [-2.73, -0.02, 7.25], [-5.49, 2.76, 7.26], [-4.9, 0.6, 7.84], [-8.8, -7.74, 7.84], [-2.16, 0.61, 10.35], [-6.06, -7.73, 10.35], [-5.48, 0.0, 10.96], [-8.22, -8.34, 10.96], [-8.79, -6.17, 11.57], [-4.91, 2.17, 11.57], [-6.05, -6.17, 14.11], [-7.65, -8.95, 14.11], [-2.74, 0.0, 14.73], [-5.48, 2.78, 14.73], [-4.91, 0.61, 15.34], [-8.79, -7.73, 15.34], [-2.17, 0.61, 17.88], [-6.05, -7.73, 17.88], [-5.48, 0.0, 18.5], [-8.22, -8.34, 18.5], [-8.79, -6.17, 19.11], [-4.91, 2.17, 19.11], [-6.05, -6.17, 21.65], [-7.65, -8.95, 21.65], [-2.74, -0.0, 22.26], [-10.96, -8.34, 22.26], [-4.9, 0.62, 22.88], [-8.8, -7.72, 22.88], [-2.16, 0.68, 25.45], [-6.04, -7.71, 25.49], [-5.47, 0.03, 25.93], [-8.21, -8.3, 26.1], [-8.76, -6.1, 26.75], [-4.9, 2.17, 26.65], [-11.53, -0.63, 6.61], [-13.13, -3.41, 6.61], [-13.69, -5.57, 7.25], [-5.49, -8.35, 7.26], [-15.86, -4.96, 7.84], [-14.28, -2.18, 7.84], [-13.12, -4.94, 10.35], [-11.54, -2.17, 10.35], [0.0, 0.0, 10.96], [-13.7, -2.78, 10.96], [-3.31, -6.17, 11.57], [-4.91, -8.95, 11.57], [-11.53, -0.61, 14.11], [-13.13, -3.39, 14.11], [-13.7, -5.56, 14.73], [-5.48, -8.34, 14.73], [-15.87, -4.95, 15.34], [-14.27, -2.17, 15.34], [-13.13, -4.95, 17.88], [-11.53, -2.17, 17.88], [0.0, 0.0, 18.5], [-13.7, -2.78, 18.5], [-3.31, -6.17, 19.11], [-4.91, -8.95, 19.11], [-11.53, -0.61, 21.65], [-13.13, -3.39, 21.65], [-13.7, -5.56, 22.26], [-5.48, -8.34, 22.26], [-15.86, -4.94, 22.89], [-14.28, -2.16, 22.88], [-13.1, -4.89, 25.43], [-11.57, -2.12, 25.31], [-5.47, -11.08, 26.02], [-13.7, -2.72, 26.07], [-3.28, -6.09, 26.69], [-4.89, -8.94, 26.73], [-8.84, -7.75, 44.54], [-11.58, -6.36, 44.59], [-4.73, 0.59, 41.63], [-8.84, -7.75, 41.62], [-8.84, -7.75, 38.63], [-4.73, 0.59, 38.63], [-4.73, 0.59, 35.64], [-8.84, -7.75, 35.64], [-8.85, -7.76, 32.62], [-4.73, 0.59, 32.65], [-4.73, 0.59, 29.59], [-8.83, -7.78, 29.73], [-14.32, -4.97, 44.54], [-6.1, -9.14, 44.59], [-10.21, 3.37, 41.63], [-14.32, -4.97, 41.62], [-14.32, -4.97, 38.63], [-10.21, 3.37, 38.63], [-10.21, 3.37, 35.64], [-14.32, -4.97, 35.64], [-14.32, -4.96, 32.63], [-10.21, 3.36, 32.66], [-10.21, 3.36, 29.63], [-14.31, -4.91, 29.76], [-4.73, -6.36, 44.54], [-7.47, -4.97, 44.59], [-6.1, -9.14, 41.63], [-4.73, -6.36, 41.62], [-4.73, -6.36, 38.63], [-6.1, -9.14, 38.63], [-6.1, -9.14, 35.64], [-4.73, -6.36, 35.64], [-4.74, -6.36, 32.61], [-6.11, -9.14, 32.68], [-6.09, -9.15, 29.68], [-4.78, -6.35, 29.7], [-6.1, -2.19, 44.54], [-8.84, -0.8, 44.59], [-7.47, -4.97, 41.63], [-6.1, -2.19, 41.62], [-6.1, -2.19, 38.63], [-7.47, -4.97, 38.63], [-7.47, -4.97, 35.64], [-6.1, -2.19, 35.64], [-6.1, -2.19, 32.61], [-7.47, -4.97, 32.66], [-7.5, -4.98, 29.62], [-6.13, -2.15, 29.72], [-10.21, -3.58, 44.54], [-12.95, -2.19, 44.59], [-11.58, -6.36, 41.63], [-10.21, -3.58, 41.62], [-10.21, -3.58, 38.63], [-11.58, -6.36, 38.63], [-11.58, -6.36, 35.64], [-10.21, -3.58, 35.64], [-10.22, -3.59, 32.65], [-11.59, -6.37, 32.65], [-11.59, -6.37, 29.59], [-10.19, -3.62, 29.8], [-11.58, 0.59, 44.54], [-3.36, -3.58, 44.59], [-12.95, -2.19, 41.63], [-11.58, 0.59, 41.62], [-11.58, 0.59, 38.63], [-12.95, -2.19, 38.63], [-12.95, -2.19, 35.64], [-11.58, 0.59, 35.64], [-11.59, 0.59, 32.6], [-12.96, -2.18, 32.65], [-12.95, -2.18, 29.6], [-11.6, 0.55, 29.68], [-1.99, -0.8, 44.54], [-4.73, 0.59, 44.59], [-3.36, -3.58, 41.63], [-1.99, -0.8, 41.62], [-1.99, -0.8, 38.63], [-3.36, -3.58, 38.63], [-3.36, -3.58, 35.64], [-1.99, -0.8, 35.64], [-1.99, -0.81, 32.62], [-3.37, -3.58, 32.64], [-3.37, -3.58, 29.59], [-1.93, -0.82, 29.73], [-7.47, 1.98, 44.54], [-10.21, 3.37, 44.59], [-8.84, -0.8, 41.63], [-7.47, 1.98, 41.62], [-7.47, 1.98, 38.63], [-8.84, -0.8, 38.63], [-8.84, -0.8, 35.64], [-7.47, 1.98, 35.64], [-7.47, 1.98, 32.6], [-8.85, -0.79, 32.68], [-8.84, -0.81, 29.69], [-7.49, 1.99, 29.67]], "relaxed_positions_A": [[-6.05, -0.63, 6.61], [-7.65, -3.41, 6.61], [-8.21, -5.57, 7.25], [-10.97, -2.79, 7.26], [-10.38, -4.96, 7.84], [-8.8, -2.18, 7.84], [-7.64, -4.94, 10.35], [-6.06, -2.17, 10.35], [-10.96, -5.56, 10.96], [-8.22, -2.78, 10.96], [-8.79, -0.61, 11.57], [-10.39, -3.39, 11.57], [-6.05, -0.61, 14.11], [-7.65, -3.39, 14.11], [-8.22, -5.56, 14.73], [-10.96, -2.78, 14.73], [-10.39, -4.95, 15.34], [-8.79, -2.17, 15.34], [-7.65, -4.95, 17.88], [-6.05, -2.17, 17.88], [-10.96, -5.56, 18.5], [-8.22, -2.78, 18.5], [-8.79, -0.61, 19.11], [-10.39, -3.39, 19.11], [-6.05, -0.61, 21.65], [-7.65, -3.39, 21.65], [-8.22, -5.56, 22.28], [-10.96, -2.78, 22.28], [-10.38, -4.95, 22.9], [-8.79, -2.16, 22.89], [-7.64, -4.93, 25.41], [-6.05, -2.16, 25.38], [-10.93, -5.51, 26.05], [-8.23, -2.76, 25.97], [-8.81, -0.6, 26.56], [-10.42, -3.31, 26.62], [-11.53, -6.19, 6.61], [-7.65, 2.15, 6.61], [-8.21, -0.02, 7.25], [-10.97, 2.76, 7.26], [-10.38, 0.6, 7.84], [-8.8, 3.38, 7.84], [-7.64, 0.61, 10.35], [-11.54, -7.73, 10.35], [-10.96, 0.0, 10.96], [-8.22, 2.78, 10.96], [-14.27, -6.17, 11.57], [-10.39, 2.17, 11.57], [-11.53, -6.17, 14.11], [-7.65, 2.17, 14.11], [-8.22, 0.0, 14.73], [-10.96, 2.78, 14.73], [-10.39, 0.61, 15.34], [-8.79, 3.39, 15.34], [-7.65, 0.61, 17.88], [-11.53, -7.73, 17.88], [-10.96, 0.0, 18.5], [-8.22, 2.78, 18.5], [-14.27, -6.17, 19.11], [-10.39, 2.17, 19.11], [-11.53, -6.17, 21.65], [-7.65, 2.17, 21.65], [-8.22, 0.0, 22.27], [-10.96, 2.78, 22.27], [-10.38, 0.62, 22.88], [-8.8, 3.4, 22.89], [-7.64, 0.64, 25.36], [-11.51, -7.67, 25.42], [-10.97, 0.04, 25.97], [-8.21, 2.81, 25.95], [-14.24, -6.17, 26.59], [-10.37, 2.21, 26.59], [-0.57, -0.63, 6.61], [-2.17, -3.41, 6.61], [-13.69, -0.02, 7.25], [-5.49, -2.79, 7.26], [-4.9, -4.96, 7.84], [-3.32, -2.18, 7.84], [-13.12, 0.61, 10.35], [-11.54, 3.39, 10.35], [-5.48, -5.56, 10.96], [-2.74, -2.78, 10.96], [-3.31, -0.61, 11.57], [-4.91, -3.39, 11.57], [-0.57, -0.61, 14.11], [-2.17, -3.39, 14.11], [-2.74, -5.56, 14.73], [-5.48, -2.78, 14.73], [-4.91, -4.95, 15.34], [-3.31, -2.17, 15.34], [-13.13, 0.61, 17.88], [-11.53, 3.39, 17.88], [-5.48, -5.56, 18.5], [-2.74, -2.78, 18.5], [-3.31, -0.61, 19.11], [-4.91, -3.39, 19.11], [-0.57, -0.61, 21.65], [-2.17, -3.39, 21.65], [-2.74, -5.56, 22.28], [-5.48, -2.78, 22.28], [-4.91, -4.95, 22.89], [-3.31, -2.16, 22.89], [-13.12, 0.64, 25.35], [-11.53, 3.45, 25.37], [-5.46, -5.54, 26.04], [-2.74, -2.75, 25.93], [-3.34, -0.59, 26.6], [-4.88, -3.38, 26.59], [-6.05, -6.19, 6.61], [-7.65, -8.97, 6.61], [-2.73, -0.02, 7.25], [-5.49, 2.76, 7.26], [-4.9, 0.6, 7.84], [-8.8, -7.74, 7.84], [-2.16, 0.61, 10.35], [-6.06, -7.73, 10.35], [-5.48, 0.0, 10.96], [-8.22, -8.34, 10.96], [-8.79, -6.17, 11.57], [-4.91, 2.17, 11.57], [-6.05, -6.17, 14.11], [-7.65, -8.95, 14.11], [-2.74, 0.0, 14.73], [-5.48, 2.78, 14.73], [-4.91, 0.61, 15.34], [-8.79, -7.73, 15.34], [-2.17, 0.61, 17.88], [-6.05, -7.73, 17.88], [-5.48, 0.0, 18.5], [-8.22, -8.34, 18.5], [-8.79, -6.17, 19.11], [-4.91, 2.17, 19.11], [-6.05, -6.17, 21.65], [-7.65, -8.95, 21.65], [-2.74, 0.0, 22.27], [-10.96, -8.34, 22.28], [-4.9, 0.62, 22.89], [-8.79, -7.72, 22.9], [-2.15, 0.68, 25.44], [-6.04, -7.71, 25.5], [-5.47, 0.03, 25.92], [-8.21, -8.3, 26.11], [-8.76, -6.12, 26.75], [-4.9, 2.17, 26.63], [-11.53, -0.63, 6.61], [-13.13, -3.41, 6.61], [-13.69, -5.57, 7.25], [-5.49, -8.35, 7.26], [-15.86, -4.96, 7.84], [-14.28, -2.18, 7.84], [-13.12, -4.94, 10.35], [-11.54, -2.17, 10.35], [0.0, 0.0, 10.96], [-13.7, -2.78, 10.96], [-3.31, -6.17, 11.57], [-4.91, -8.95, 11.57], [-11.53, -0.61, 14.11], [-13.13, -3.39, 14.11], [-13.7, -5.56, 14.73], [-5.48, -8.34, 14.73], [-15.87, -4.95, 15.34], [-14.27, -2.17, 15.34], [-13.13, -4.95, 17.88], [-11.53, -2.17, 17.88], [0.0, 0.0, 18.5], [-13.7, -2.78, 18.5], [-3.31, -6.17, 19.11], [-4.91, -8.95, 19.11], [-11.53, -0.61, 21.65], [-13.13, -3.39, 21.65], [-13.7, -5.56, 22.27], [-5.48, -8.34, 22.27], [-15.86, -4.94, 22.89], [-14.28, -2.17, 22.89], [-13.09, -4.89, 25.41], [-11.56, -2.11, 25.3], [-5.45, -11.08, 26.03], [-13.7, -2.73, 26.05], [-3.28, -6.1, 26.7], [-4.87, -8.94, 26.75], [-8.85, -7.76, 44.52], [-11.59, -6.37, 44.57], [-4.73, 0.59, 41.6], [-8.85, -7.75, 41.59], [-8.85, -7.75, 38.6], [-4.74, 0.59, 38.6], [-4.74, 0.59, 35.61], [-8.85, -7.75, 35.61], [-8.85, -7.75, 32.62], [-4.74, 0.59, 32.61], [-4.76, 0.58, 29.66], [-8.86, -7.78, 29.66], [-14.33, -4.98, 44.52], [-6.11, -9.15, 44.57], [-10.21, 3.37, 41.6], [-14.33, -4.97, 41.59], [-14.33, -4.97, 38.6], [-10.22, 3.36, 38.6], [-10.22, 3.36, 35.61], [-14.33, -4.97, 35.61], [-14.33, -4.97, 32.63], [-10.22, 3.36, 32.62], [-10.23, 3.36, 29.67], [-14.33, -4.91, 29.69], [-4.74, -6.37, 44.52], [-7.48, -4.98, 44.57], [-6.1, -9.14, 41.6], [-4.74, -6.36, 41.59], [-4.74, -6.36, 38.6], [-6.11, -9.14, 38.6], [-6.11, -9.14, 35.61], [-4.74, -6.36, 35.61], [-4.74, -6.36, 32.61], [-6.11, -9.14, 32.63], [-6.12, -9.15, 29.68], [-4.78, -6.36, 29.64], [-6.11, -2.2, 44.52], [-8.85, -0.81, 44.57], [-7.47, -4.97, 41.6], [-6.11, -2.19, 41.59], [-6.11, -2.19, 38.6], [-7.48, -4.97, 38.6], [-7.48, -4.97, 35.61], [-6.11, -2.19, 35.61], [-6.11, -2.2, 32.62], [-7.48, -4.98, 32.62], [-7.49, -4.98, 29.65], [-6.12, -2.16, 29.66], [-10.22, -3.59, 44.52], [-12.96, -2.2, 44.57], [-11.58, -6.36, 41.6], [-10.22, -3.58, 41.59], [-10.22, -3.58, 38.6], [-11.59, -6.36, 38.6], [-11.59, -6.36, 35.61], [-10.22, -3.58, 35.61], [-10.22, -3.59, 32.64], [-11.6, -6.37, 32.61], [-11.61, -6.37, 29.66], [-10.19, -3.62, 29.72], [-11.59, 0.58, 44.52], [-3.37, -3.59, 44.57], [-12.95, -2.19, 41.6], [-11.59, 0.58, 41.59], [-11.59, 0.59, 38.6], [-12.96, -2.19, 38.6], [-12.96, -2.19, 35.61], [-11.59, 0.59, 35.61], [-11.59, 0.58, 32.61], [-12.96, -2.19, 32.62], [-12.96, -2.18, 29.66], [-11.6, 0.56, 29.63], [-2.0, -0.81, 44.52], [-4.74, 0.58, 44.57], [-3.36, -3.58, 41.6], [-2.0, -0.8, 41.59], [-2.0, -0.8, 38.6], [-3.37, -3.58, 38.6], [-3.37, -3.58, 35.61], [-2.0, -0.8, 35.61], [-2.0, -0.8, 32.63], [-3.37, -3.59, 32.61], [-3.37, -3.58, 29.66], [-1.96, -0.82, 29.68], [-7.48, 1.97, 44.52], [-10.22, 3.36, 44.57], [-8.84, -0.8, 41.6], [-7.48, 1.97, 41.59], [-7.48, 1.98, 38.6], [-8.85, -0.8, 38.6], [-8.85, -0.8, 35.61], [-7.48, 1.98, 35.61], [-7.48, 1.98, 32.61], [-8.85, -0.8, 32.64], [-8.83, -0.79, 29.71], [-7.5, 1.99, 29.62]], "largest_force_eV_per_A": 0.025}, "run_times": ["structure search with the learned potential PET-MAD and D3 (276 atoms): 551 s on 16 vCPUs (AMD EPYC).", "r²SCAN+rVV10 potentials and edges of a bulk crystal in our DFT code, 2 runs (2 to 12 atoms): 4 to 5 s each on 16 vCPUs (AMD EPYC).", "HSE06 band edges of a bulk crystal in our DFT code, 2 runs (2 to 12 atoms): 4 to 8 s each on 16 vCPUs (AMD EPYC).", "r²SCAN+rVV10 relaxation of a slab in our DFT code, 3 runs (96 to 276 atoms): 61 to 3,479 s each on 16 vCPUs (Intel Xeon).", "r²SCAN+rVV10 single point of a slab in our DFT code, 3 runs (96 to 276 atoms): 37 to 575 s each on 16 vCPUs (Intel Xeon)."]}